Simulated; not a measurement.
{"series": "Local modes of N on a site of Se paired with another defect, in zinc-blende ZnSe", "what_changes": "the partner, with the pair's charge", "about": "These values are gathered from the members' own records, and the series may have further members that aren't given here. A pair of members is compared in the methods that have both. The methods disagree on it if two put it in opposite orders, each by more than any stated margin, and it's otherwise too close to tell if one is within that margin. Signs are counted likewise. A percentage is null where the mean size is within the margin. Agreement between methods doesn't show that they're right.", "quantities": [{"quantity": "the harmonic wavenumber of the highest local vibrational mode of the defect's light atoms and their neighbours, in cm⁻¹", "methods_and_checks": ["Plane-wave PAW DFT in VASP, by finite displacements, in cells of 64 to 224 sites. Each method relaxes the defect itself, on one fixed lattice. A mode counts as local only outside the host's phonon bands, so a defect with none may still vibrate faster than one whose mode lies in a gap between them. Another method's value is for the mode that is highest in r²SCAN, though it may not be that method's own highest. It's r²SCAN's value times their ratio, which may be from a smaller cell or fewer k-points. A small v is a vacancy. For modes of heavier atoms, r²SCAN passed a check against 45 measured lines in semiconductors, with none in an oxide. It found no mode for one. Its harmonic values of the rest were 2.0% off on average and 9% at worst, and its changes between defects in one host were 8% off, with the right sign in 269 of the 270 that were over 3%. HSE06 was about 2% off, and PBEsol and RPBE 3 to 4% too low."], "members": [{"member": "N_Se–v_Se(+1)", "note": "In r²SCAN it lies 145% above the host's phonon bands. The light atom with the largest share is N (91%), which is nearest to Zn at 1.91 Å and Zn at 1.96 Å. Its form may be metastable in r²SCAN.", "r²SCAN": 609.0, "HSE06": 614.0, "PBEsol": 591.0, "RPBE": 594.0}, {"member": "N_Se–v_Se(-1)", "note": "In r²SCAN it lies 139% above the host's phonon bands. The light atom with the largest share is N (91%), which is nearest to Zn at 1.92 Å and Zn at 1.98 Å. Its form may be metastable in r²SCAN.", "r²SCAN": 595.0, "HSE06": 601.0, "PBEsol": 581.0, "RPBE": 578.0}, {"member": "N_Se–v_Zn(-2)", "note": "In r²SCAN it lies 125% above the host's phonon bands. The light atom with the largest share is N (91%), which is nearest to Zn at 1.96 Å and Zn at 1.96 Å.", "r²SCAN": 560.0, "HSE06": 560.0, "PBEsol": 564.0, "RPBE": 556.0}, {"member": "Li_Zn–N_Se(-1)", "note": "In r²SCAN it lies 112% above the host's phonon bands. The light atom with the largest share is N (92%), which is nearest to Zn at 1.98 Å and Zn at 1.98 Å.", "r²SCAN": 526.0, "HSE06": 525.0}, {"member": "Al_Zn–N_Se(0)", "note": "In r²SCAN it lies 175% above the host's phonon bands. The light atom with the largest share is N (75%), which is nearest to Al at 1.86 Å and Zn at 2.03 Å.", "r²SCAN": 683.0, "HSE06": 696.0, "PBEsol": 658.0, "RPBE": 674.0}, {"member": "Cl_Se–N_Se(0)", "note": "In r²SCAN it lies 139% above the host's phonon bands. The light atom with the largest share is N (91%), which is nearest to Zn at 1.92 Å and Zn at 1.97 Å.", "r²SCAN": 594.0, "HSE06": 599.0, "PBEsol": 576.0, "RPBE": 575.0}, {"member": "In_Zn–N_Se(0)", "note": "In r²SCAN it lies 119% above the host's phonon bands. The light atom with the largest share is N (94%), which is nearest to Zn at 2.00 Å and Zn at 2.00 Å.", "r²SCAN": 544.0, "HSE06": 558.0, "PBEsol": 521.0, "RPBE": 525.0}], "agreement": {"margin": 10.0, "all methods": {"on_each_member's_sign": {"agree": 7, "disagree": 0}, "on_each_pair's_order": {"agree": 18, "disagree": 0, "too_close_to_tell": 3}}, "HSE06 against r²SCAN": {"on_each_member's_sign": {"agree": 7, "disagree": 0}, "on_each_pair's_order": {"agree": 19, "disagree": 0, "too_close_to_tell": 2}, "mean_difference": 6.0, "mean_absolute_difference_as_percent_of_the_mean_size": 1.1, "mean_absolute_difference_in_changes_between_members_as_percent_of_their_mean_size": 11.3}, "PBEsol against r²SCAN": {"on_each_member's_sign": {"agree": 6, "disagree": 0}, "on_each_pair's_order": {"agree": 13, "disagree": 0, "too_close_to_tell": 2}, "mean_difference": -15.7, "mean_absolute_difference_as_percent_of_the_mean_size": 2.8, "mean_absolute_difference_in_changes_between_members_as_percent_of_their_mean_size": 20.4}, "RPBE against r²SCAN": {"on_each_member's_sign": {"agree": 6, "disagree": 0}, "on_each_pair's_order": {"agree": 14, "disagree": 0, "too_close_to_tell": 1}, "mean_difference": -13.8, "mean_absolute_difference_as_percent_of_the_mean_size": 2.3, "mean_absolute_difference_in_changes_between_members_as_percent_of_their_mean_size": 12.7}}}]}